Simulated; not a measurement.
{"material": "I4/mmm Mn₂Au(001) on R-3m SrNiF₆(11-20)", "family": "metals on semiconductors and insulators", "design": {"substrate": "SrNiF6", "film": "Mn2Au", "fit": 1}, "method": "One abrupt interface between two stoichiometric slabs in vacuum, at 0 K, with the film strained to the substrate. Indices are on the axes of each space group's standard setting. Each crystal was relaxed beforehand in r²SCAN+rVV10 in VASP. The learned potential PET-MAD ranked its faces and endings, and with D3 chose the arrangement, and but for magnetic metals and some other magnets set the film's thinning and inner displacements and each slab's far face, which DFT holds as they are. r²SCAN+rVV10 in our DFT code (PAW, 480 eV, dipole correction) relaxed up to 6 Å on each side of the interface, and the same atoms of each slab alone, for up to three pairs of endings. The values are those of the pair with the highest work of separation less the cost of its two cuts, which is the potential's less what the bare slabs gain in DFT. Band edges are those of the unstrained bulk crystals in HSE06, plus any spin–orbit shift from r²SCAN in VASP, lined up by the atoms' potentials in each slab's middle, and followed to the interface along any field there.", "check_against_measurements": {"summary": "The barriers were compared with published measurements on 249 pairs, whatever face was measured and with a pair's two barriers related by its measured gap, and were 0.45 eV off for electrons and 0.53 for holes (root mean square), with the largest misses on wide gaps. Their differences between two substrates under one metal beat predicting none, though for electrons only narrowly without the gaps of over 5 eV, but those between two metals on one substrate didn't: they were 0.44 eV off against 0.38, though 70% of those measured at 0.2 eV or more had the right sign. The works were compared with those of 62 pairs, mostly from liquid drops on ceramics or glass and then raised by 28% (the median by which the solid metals' calculated surface energies exceed their liquids' measured surface tensions), and were 0.76 J/m² too high on average, most of all on nitrides, SiC and diamond, and their differences were worse than predicting none (1.04 against 0.54 J/m²). The dipole is unchecked. Where two metals' barriers were calculated to differ by 0.65 eV or more, the measured difference was typically a third of that, so a ranking of metals is the calculation's, and may not hold in real contacts. The 25 electron barriers that were calculated at 0.6 eV or less, with 1.5 eV or more for holes, were 0.5 eV too low on average. About a fifth of the library was added after this comparison: most of its magnets, ordered alloys and semimetals, every crystal of over 24 atoms, and those with Pr, Nd or a noble gas. Eleven electron barriers with those metals, seven of them Cr's, were then 0.77 eV off, or 0.43 without Cr on BN, which was 2.2 eV too low. Three more were stopped unfinished.", "properties": {"electron barrier": {"bar": "missed, with an error in a change of substrate of 0.63 eV, against a bar of 0.40 and 1.31 for predicting no change", "least_change_taken_as_resolved": "0.65 eV"}, "hole barrier": {"bar": "missed, with an error in a change of substrate of 0.80 eV, against a bar of 0.40 and 1.71 for predicting no change", "least_change_taken_as_resolved": "0.8 eV"}}, "failed": {"a barrier's change between two metals on one substrate": "an error of 0.44 eV, against a bar of 0.40 and 0.38 for predicting no change", "work of separation": "an error in a change of 1.04 J/m², against a bar of 0.45 and 0.54 for predicting no change"}}, "known_limit": "Against measurements of liquid metals on crystals with a gap, this method's works of separation did worse than predicting no change. They are those of ideal, clean faces, and can be many times the measured ones, above all on diamond, SiC and nitrides.", "warnings": ["r²SCAN often makes a magnetic metal's moments too large, as it may Mn₂Au's.", "Nothing tests how far the two crystals would react in time, or whether this interface could be grown. Other faces, endings or oxygen contents can give very different values."], "caution": "Some of these results are doubtful; see the notes after them.", "substrate": {"formula": "SrNiF6", "space_group": "R-3m", "lattice_lengths_A": [7.042, 7.042, 6.602], "face": "(11-20)", "cells_in_the_ending": 1, "outer_planes_before_relaxing": "F₂, SrNiF₂ at 1.2 Å, F₂ at 2.5 Å", "on_the_relaxed_bare_face": "each element's outermost atom lies at a depth of 0.0 Å for F, 1.2 Å for Ni and 1.4 Å for Sr", "hse06_gap_eV": 3.84, "r2scan_rvv10_gap_without_spin_orbit_coupling_eV": 2.03, "spin_orbit_coupling_included": true, "bare_ionisation_energy_eV": 10.81, "bare_electron_affinity_eV": 6.98}, "film": {"formula": "Mn2Au", "space_group": "I4/mmm", "lattice_lengths_A": [3.306, 3.306, 8.453], "face": "(001)", "cells_in_the_ending": 1, "outer_planes_before_relaxing": "Mn, Mn at 1.4 Å, Au at 2.8 Å", "on_the_relaxed_bare_face": "each element's outermost atom lies at a depth of 0.0 Å for Mn and 2.8 Å for Au", "space_group_note": "The group is that without the spins. The cell was relaxed in a magnetic order of lower symmetry.", "note": "The lattice lengths are the unstrained crystal's, and the bare levels the strained film's.", "bare_work_function_eV": 3.94}, "fit": "5 cells of Mn₂Au(001) on 2 of SrNiF₆(11-20), with [1-10] along [1-10-1], in 53.7 Å² and 141 atoms; the film is strained by +1.9% and −3.6% in the plane and +0.9% along its normal", "values": {"electron_barrier_eV": 0.73, "hole_barrier_eV": 3.1, "work_of_separation_J_per_m2": 3.78, "shortest_distance_across_A": 1.82, "interface_dipole_eV": -3.77}, "standard_errors": {}, "definitions": {"electron_barrier_eV": "The substrate's conduction edge less the Fermi level.", "hole_barrier_eV": "The Fermi level less the substrate's valence edge.", "work_of_separation_J_per_m2": "The energy to part the interface into two relaxed slabs, with the film still strained.", "shortest_distance_across_A": "The shortest distance between an atom of the substrate and one of the film.", "interface_dipole_eV": "How far joining raises the film's levels against the substrate's, from where a common vacuum level puts them."}, "search": ["the learned potential PET-MAD, with D3's dispersion, relaxed 32 placings of 2 pairs of endings, and has a work of separation of 4.94 J/m² for this one", "SrNiF₆ ends, before relaxing and in one cell of its face, in F₂, SrNiF₂ at 1.2 Å, F₂ at 2.5 Å", "Mn₂Au ends, before relaxing and in one cell of its face, in Mn, Mn at 1.4 Å, Au at 2.8 Å", "the potential has no spin, and was given V in place of Mn", "in the search, magnetic Mn₂Au kept its bulk's structure throughout"], "other_endings": [], "bonding": "shortest distance across 1.82 Å (Mn–F, the film's atom first); contacts within 1.17 times their covalent radii and 0.7 Å of both atoms' shortest: Mn–F 14.9 per nm² at 1.82–2.15 Å", "magnetism": ["bulk Mn₂Au is antiferromagnetic, with 4.0 µB on Mn, which came lowest from 8 collinear starts in VASP's r²SCAN before it was relaxed, by 216 meV for each magnetic atom; longer and non-collinear orders weren't tried, and the real crystal's may differ", "in our DFT code's spheres, which differ from VASP's, its magnetic atoms nearest the interface have 3.1 to 3.5 µB on Mn, against 4.2 µB on Mn at the bare face; inside the slab they have 3.9 µB on Mn", "Mn₂Au's cells are counted as magnetic ones, and its slab's moments needn't cancel", "with spins started as in the bulk, the joined cell has −1.0 µB, and its parts 0.8"], "moments_of_the_structures_atoms_bohr_magnetons": [0.0, 0.0, -0.0, -0.0, -0.0, 0.0, 0.0, 0.0, -0.0, 0.0, -0.0, -0.0, 0.0, 0.0, 0.0, 0.0, -0.0, -0.0, -0.0, -0.0, 0.0, 0.0, 0.0, 0.0, -0.0, 0.0, 0.0, -0.01, 0.0, 0.0, 0.0, 0.0, -0.02, -0.0, 0.0, -0.0, 0.0, 0.01, -0.0, 0.0, 0.05, 0.06, -0.0, 1.65, 0.03, 0.04, 0.07, 0.07, -0.0, 0.0, -0.0, -0.0, 0.0, 0.0, 0.0, 0.0, -0.0, -0.0, -0.0, -0.0, 0.0, 0.0, 0.0, 0.0, -0.0, 0.0, -0.0, -0.0, 0.0, 0.0, 0.0, 0.0, 0.0, -0.0, -0.0, -0.01, 0.0, 0.0, 0.0, 0.0, 0.0, 0.01, -0.0, -0.37, 0.01, 0.0, -0.02, 0.0, 0.03, -0.02, 0.0, 0.0, 0.05, 0.04, 0.05, 0.04, -0.08, -4.03, 3.96, -0.01, -3.94, 3.89, -0.03, -4.15, 3.39, -0.08, -4.02, 3.96, -0.01, -3.94, 3.9, -0.03, -3.72, 3.53, -0.08, -4.02, 3.96, -0.0, -3.93, 3.88, -0.02, -4.0, 3.14, -0.08, -4.02, 3.96, -0.01, -3.94, 3.87, -0.03, -4.08, 3.33, -0.08, -4.02, 3.96, -0.01, -3.94, 3.87, -0.02, -4.02, 3.26], "structure": {"cell_A": [[4.623, 0.0, 0.0], [1.662, 11.612, 0.0], [0.0, 0.0, 48.0]], "symbols": "F F Sr Ni F F F F F F Sr Ni F F F F F F Sr Ni F F F F F F Sr Ni F F F F F F Sr Ni F F F F F F Sr Ni F F F F F F Sr Ni F F F F F F Sr Ni F F F F F F Sr Ni F F F F F F Sr Ni F F F F F F Sr Ni F F F F F F Sr Ni F F F F Au Mn Mn Au Mn Mn Au Mn Mn Au Mn Mn Au Mn Mn Au Mn Mn Au Mn Mn Au Mn Mn Au Mn Mn Au Mn Mn Au Mn Mn Au Mn Mn Au Mn Mn Au Mn Mn Au Mn Mn", "substrate_atoms": 96, "positions_from_the_learned_potential_A": [[3.39, 0.7, 7.05], [4.35, 5.13, 7.07], [3.88, 2.91, 8.46], [5.45, 5.81, 8.25], [1.64, 4.23, 8.22], [1.49, 1.6, 8.25], [4.37, 5.17, 9.53], [3.42, 0.64, 9.52], [2.68, 3.53, 10.66], [0.45, 2.3, 10.67], [3.14, 5.81, 11.86], [1.57, 2.91, 11.9], [2.32, 1.3, 11.89], [0.82, 4.51, 11.9], [0.44, 2.3, 13.12], [2.71, 3.51, 13.12], [3.45, 0.61, 14.19], [4.32, 5.2, 14.19], [3.88, 2.9, 15.42], [0.83, 5.81, 15.42], [1.57, 4.19, 15.42], [1.58, 1.62, 15.42], [4.32, 5.2, 16.64], [3.45, 0.61, 16.64], [2.71, 3.51, 17.71], [0.44, 2.3, 17.71], [3.14, 5.81, 18.94], [1.57, 2.9, 18.94], [2.31, 1.28, 18.94], [0.84, 4.52, 18.94], [0.44, 2.3, 20.16], [2.71, 3.51, 20.16], [3.45, 0.61, 21.23], [4.32, 5.2, 21.23], [3.89, 2.9, 22.31], [0.84, 5.81, 22.46], [1.64, 4.22, 22.49], [1.5, 1.58, 22.49], [4.36, 5.12, 23.69], [3.38, 0.7, 23.7], [2.75, 3.58, 25.06], [4.96, 2.48, 24.87], [4.62, 0.33, 25.62], [1.57, 3.08, 26.27], [2.28, 1.4, 26.38], [0.96, 4.78, 26.34], [0.48, 2.5, 27.78], [3.03, 4.46, 27.85], [1.91, 6.51, 7.05], [2.87, 10.93, 7.07], [2.4, 8.72, 8.46], [2.31, 0.01, 8.25], [4.79, 10.03, 8.22], [4.64, 7.4, 8.25], [2.89, 10.98, 9.53], [1.94, 6.44, 9.52], [5.82, 9.33, 10.66], [3.59, 8.11, 10.67], [4.62, 0.0, 11.86], [4.71, 8.71, 11.9], [5.46, 7.1, 11.89], [3.97, 10.32, 11.9], [3.58, 8.1, 13.12], [5.85, 9.32, 13.12], [1.96, 6.41, 14.19], [2.84, 11.0, 14.19], [2.4, 8.71, 15.42], [3.97, 11.61, 15.42], [4.71, 9.99, 15.42], [4.72, 7.42, 15.42], [2.84, 11.0, 16.64], [1.96, 6.41, 16.64], [5.85, 9.32, 17.71], [3.58, 8.1, 17.71], [1.66, 11.61, 18.94], [4.71, 8.71, 18.94], [5.45, 7.09, 18.94], [3.98, 10.33, 18.94], [3.58, 8.1, 20.16], [5.85, 9.32, 20.16], [1.96, 6.41, 21.23], [2.84, 11.0, 21.23], [2.39, 8.71, 22.22], [3.96, 11.61, 22.46], [4.76, 10.01, 22.54], [4.66, 7.41, 22.54], [2.86, 10.93, 23.76], [1.94, 6.49, 23.76], [5.34, 9.74, 25.66], [3.32, 8.2, 25.6], [3.34, 5.82, 25.65], [3.92, 9.47, 26.69], [4.86, 6.81, 27.85], [4.48, 10.9, 27.79], [2.43, 9.19, 27.79], [0.31, 0.2, 28.92], [2.56, 9.04, 40.95], [4.87, 9.04, 39.51], [2.56, 9.04, 38.12], [4.87, 9.04, 36.68], [2.56, 9.04, 35.25], [4.87, 9.04, 33.86], [2.56, 9.04, 32.42], [4.87, 9.04, 30.98], [2.56, 9.04, 29.59], [4.74, 11.36, 40.95], [2.43, 11.36, 39.51], [4.74, 11.36, 38.12], [2.43, 11.36, 36.68], [4.74, 11.36, 35.25], [2.43, 11.36, 33.86], [4.74, 11.36, 32.42], [2.43, 11.36, 30.98], [4.74, 11.36, 29.59], [2.82, 4.39, 40.95], [5.13, 4.39, 39.51], [2.82, 4.39, 38.12], [5.13, 4.39, 36.68], [2.82, 4.39, 35.25], [5.13, 4.39, 33.86], [2.82, 4.39, 32.42], [5.13, 4.39, 30.98], [2.82, 4.39, 29.59], [0.64, 2.07, 40.95], [2.95, 2.07, 39.51], [0.64, 2.07, 38.12], [2.95, 2.07, 36.68], [0.64, 2.07, 35.25], [2.95, 2.07, 33.86], [0.64, 2.07, 32.42], [2.95, 2.07, 30.98], [0.64, 2.07, 29.59], [5.0, 6.71, 40.95], [2.69, 6.71, 39.51], [5.0, 6.71, 38.12], [2.69, 6.71, 36.68], [5.0, 6.71, 35.25], [2.69, 6.71, 33.86], [5.0, 6.71, 32.42], [2.69, 6.71, 30.98], [5.0, 6.71, 29.59]], "relaxed_positions_A": [[3.39, 0.7, 7.05], [4.35, 5.13, 7.07], [3.88, 2.91, 8.46], [5.45, 5.81, 8.25], [1.64, 4.23, 8.22], [1.49, 1.6, 8.25], [4.37, 5.17, 9.53], [3.42, 0.64, 9.52], [2.68, 3.53, 10.66], [0.45, 2.3, 10.67], [3.14, 5.81, 11.86], [1.57, 2.91, 11.9], [2.32, 1.3, 11.89], [0.82, 4.51, 11.9], [0.44, 2.3, 13.12], [2.71, 3.51, 13.12], [3.45, 0.61, 14.19], [4.32, 5.2, 14.19], [3.88, 2.9, 15.42], [0.83, 5.81, 15.42], [1.57, 4.19, 15.42], [1.58, 1.62, 15.42], [4.32, 5.2, 16.64], [3.45, 0.61, 16.64], [2.71, 3.51, 17.71], [0.44, 2.3, 17.71], [3.14, 5.81, 18.94], [1.57, 2.9, 18.94], [2.31, 1.28, 18.94], [0.84, 4.52, 18.94], [0.44, 2.3, 20.16], [2.71, 3.51, 20.16], [3.45, 0.61, 21.23], [4.32, 5.2, 21.23], [3.88, 2.85, 22.49], [0.83, 5.81, 22.43], [1.6, 4.22, 22.46], [1.52, 1.59, 22.46], [4.34, 5.16, 23.63], [3.36, 0.67, 23.73], [2.87, 3.54, 24.86], [5.1, 2.34, 24.77], [4.54, 0.3, 25.72], [1.58, 3.05, 26.14], [2.28, 1.17, 26.58], [0.89, 4.93, 26.23], [0.22, 2.4, 27.54], [2.81, 4.04, 27.6], [1.91, 6.51, 7.05], [2.87, 10.93, 7.07], [2.4, 8.72, 8.46], [2.31, 0.01, 8.25], [4.79, 10.03, 8.22], [4.64, 7.4, 8.25], [2.89, 10.98, 9.53], [1.94, 6.44, 9.52], [5.82, 9.33, 10.66], [3.59, 8.11, 10.67], [4.62, 0.0, 11.86], [4.71, 8.71, 11.9], [5.46, 7.1, 11.89], [3.97, 10.32, 11.9], [3.58, 8.1, 13.12], [5.85, 9.32, 13.12], [1.96, 6.41, 14.19], [2.84, 11.0, 14.19], [2.4, 8.71, 15.42], [3.97, 11.61, 15.42], [4.71, 9.99, 15.42], [4.72, 7.42, 15.42], [2.84, 11.0, 16.64], [1.96, 6.41, 16.64], [5.85, 9.32, 17.71], [3.58, 8.1, 17.71], [1.66, 11.61, 18.94], [4.71, 8.71, 18.94], [5.45, 7.09, 18.94], [3.98, 10.33, 18.94], [3.58, 8.1, 20.16], [5.85, 9.32, 20.16], [1.96, 6.41, 21.23], [2.84, 11.0, 21.23], [2.38, 8.76, 22.4], [3.94, 11.6, 22.48], [4.71, 9.98, 22.53], [4.67, 7.41, 22.47], [2.82, 10.91, 23.83], [1.9, 6.46, 23.69], [5.45, 9.62, 25.26], [3.34, 8.09, 24.98], [3.25, 5.73, 25.63], [3.99, 9.2, 26.22], [4.36, 7.03, 27.63], [4.64, 10.39, 27.53], [2.48, 8.92, 27.4], [0.43, -0.05, 28.75], [2.49, 8.82, 40.66], [4.8, 8.82, 39.22], [2.49, 8.82, 37.83], [4.8, 8.82, 36.39], [2.49, 8.82, 34.95], [4.8, 8.83, 33.59], [2.5, 8.77, 32.14], [4.82, 8.81, 30.7], [2.53, 8.61, 29.25], [4.67, 11.14, 40.66], [2.36, 11.14, 39.22], [4.67, 11.14, 37.83], [2.36, 11.14, 36.39], [4.67, 11.14, 34.95], [2.37, 11.13, 33.57], [4.7, 11.15, 32.14], [2.4, 11.11, 30.78], [4.68, 11.16, 29.26], [2.75, 4.17, 40.66], [5.06, 4.17, 39.22], [2.75, 4.17, 37.83], [5.06, 4.17, 36.39], [2.75, 4.17, 34.95], [5.06, 4.18, 33.6], [2.76, 4.16, 32.19], [5.07, 4.21, 30.74], [2.76, 4.16, 29.41], [0.56, 1.85, 40.66], [2.88, 1.85, 39.22], [0.56, 1.85, 37.83], [2.88, 1.85, 36.39], [0.56, 1.85, 34.95], [2.86, 1.84, 33.6], [0.54, 1.85, 32.15], [2.84, 1.87, 30.74], [0.53, 2.01, 29.32], [4.93, 6.49, 40.66], [2.62, 6.49, 39.22], [4.93, 6.49, 37.83], [2.62, 6.49, 36.39], [4.93, 6.49, 34.95], [2.6, 6.48, 33.6], [4.91, 6.52, 32.17], [2.59, 6.44, 30.73], [4.89, 6.49, 29.31]], "largest_force_eV_per_A": 0.062}, "notes_on_the_results": {"warnings": ["The joined cell has rearranged, moving an atom of F in SrNiF₆ by 2.8 Å, and another search could end elsewhere.", "The crystals have begun to react or mix, and the values include that. These atoms have lost at least half of their shortest bonds to their own crystal, and are bonded to the other: 2 F of SrNiF₆ (from Ni to Mn)."]}, "run_times": ["structure search with the learned potential PET-MAD and D3 (141 atoms): 527 s on 16 vCPUs (AMD EPYC).", "r²SCAN+rVV10 potentials and edges of a bulk crystal in our DFT code (8 atoms): 7 s on 16 vCPUs (AMD EPYC).", "HSE06 band edges of a bulk crystal in our DFT code (8 atoms): 7 s on 16 vCPUs (AMD EPYC).", "r²SCAN+rVV10 relaxation of a slab in our DFT code, 4 runs (45 to 141 atoms): 120 to 3,639 s each on 16 vCPUs (AMD EPYC).", "r²SCAN+rVV10 single point of a slab in our DFT code (141 atoms): 877 s on 60 vCPUs (AMD EPYC).", "r²SCAN+rVV10 single point of a slab in our DFT code, 2 runs (45 to 96 atoms): 135 to 153 s each on 16 vCPUs (AMD EPYC)."]}